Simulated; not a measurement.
{"title": "Electromigration barriers: the Al vacancy in RuAl", "crystal": {"formula": "RuAl", "structure": "CsCl type", "space group": "Pm-3m (221)", "r²SCAN conventional cell's edges in Å, and its angles": [2.983, 2.983, 2.983, 90.0, 90.0, 90.0]}, "method": "Plane-wave PAW DFT in our DFT code, in a periodic cell of 108 sites, at the perfect crystal's lattice at 0 K, with no spin–orbit coupling or zero-point energy. The learned potential PET-MAD proposed the starting structures, and gives none of the values. Structures and vibrations are r²SCAN's, without spin, with 0.25 eV of Gaussian smearing and k-points about 0.25 Å⁻¹ apart. Energies are single points on an interpolated mesh that is three times as fine, extrapolated from 0.15 eV of smearing to none, each with a search for lower electronic and magnetic states at 0.35 Å⁻¹. PBEsol and RPBE take those structures, scaled to their own volumes of the crystal. The smooth cutoff's middle is 450 eV in r²SCAN and 360 eV in the others. Each energy is corrected to zero pressure, by r²SCAN's stress and bulk modulus.", "lab_check": "This method missed its lab check. The main method differed from the measured values of 12 energies of vacancies' formation and migration by 12% on average; 5 elements' activation energies of self-diffusion by 3% on average; 5 elements' diffusion coefficients at high temperatures by a factor of 6.9 on average (all too low); 7 tracers' activation energies in compounds by 27% on average (5 too high); and 4 tracers' diffusion coefficients in compounds by a factor of 110 on average (all too low). Those are in Al, Co, Cu, Mo, MoSi2, Ni2Si, Ni3Al, NiAl, TiAl and W, and we found no firm value for Ru, Rh or Ir. Only the compounds' tracers were outside our limits. Compounds were taken as exactly stoichiometric, though a slight excess of one element can move their energies by more than these misses.", "our_tests": "In r²SCAN, in five or six crystals of high symmetry, cells of over twice the size moved 24 single defects' formation energies by 2% on average (0.13 eV at most), and 10 vacancies' barriers by 2% (0.08 eV). One of those cells' 9 searches for an interstitial missed its lowest form, by 0.2 eV. Denser k-points moved such energies by under 1% on average, and prefactors by up to threefold. A second search, on another potential, repeated 20 of 20 defects' barriers, and VASP's single points differed on 13 by under 1% on average (0.04 eV at most). A search can still miss a lower form or route. ", "about": "As this defect travels it carries 1 Al atom the other way. A migration barrier is the highest saddle of the lowest route found on which the defect advances without end, over the lowest form that has the same atoms, which needn't lie on that route. How much it carries depends on its number too, so the activation energy adds its formation energy, with atoms taken from or given to the bulk. That is an effective energy at 300 °C, with the chemical potentials that the bulk's single defects set at the exact composition. Rates are from classical harmonic transition-state theory, with the forms in equilibrium with each other, and are poor for barriers under about 0.15 eV. All methods use r²SCAN's vibrations of all the free atoms, in which any mode under 1.0 THz counts as that, but for a saddle's unstable one. Diffusion is that of a walk on the listed hops. A hop with no prefactor of its own takes that of r²SCAN's limiting one, and a form with no vibrations of its own takes the entropy of r²SCAN's lowest. The walk's count of parallel paths can be threefold off. The temperatures stand for a working chip, an accelerated test and the hottest step in making its wiring, at zero pressure. The current's force isn't calculated here. Lengths are in Å, volumes in Å³, charges in e and moments in μB. Bader charges are rough, and are left out where the program found their basins unstable. In r²SCAN the Al vacancy rests at 0 K as Ru vacancy and Ru on Al's site, which is 0.85 eV lower, and its barrier counts from there.", "search": {"about": "The potential tried hops of near atoms of either element into an empty site, and of two in a chain where one alone fell back. The defect had to stay within about 5 Å across, with at most three further misplaced atoms or empty sites. It sought no saddle over 7 eV. r²SCAN screened the likely hops by single points, and refined the lowest routes by climbing-image elastic bands.", "on the potential": {"forms": 7, "elastic bands": 22}, "in r²SCAN": {"single points": 15, "relaxations": 3, "elastic bands": 2}}, "effective formation energy of its lowest form, eV": {"r²SCAN": 2.51, "PBEsol": 2.56, "RPBE": 2.37, "spread": "0.19 eV, or 8% of their mean size"}, "binding energy of form 1 against its parts far apart (Ru vacancy and Ru on Al's site), in eV, positive if bound": {"r²SCAN": -0.02, "PBEsol": 0.18, "RPBE": 0.09}, "supercell": [[8.9491, 8.9491, 0.0], [8.9491, 0.0, 8.9491], [8.9491, -8.9491, 0.0]], "perfect crystal, in r²SCAN": {"Al": {"mean Bader charge": 2.12, "mean Bader volume": 4.7}, "Ru": {"mean Bader charge": -2.12, "mean Bader volume": 21.8}}, "forms, with energies over each method's lowest": [{"form": 1, "energy, eV": {"r²SCAN": 0.0, "PBEsol": 0.0, "RPBE": 0.0}, "in r²SCAN": {"parts": [{"part": "Ru vacancy", "neighbours": {"Ru": "1 at 2.36, 6 at 2.98", "Al": "7 at 2.58"}, "neighbours in the perfect cell": {"Al": "8 at 2.58", "Ru": "6 at 2.98"}, "neighbours' mean Bader charges": {"Ru": -1.79, "Al": 2.04}}, {"part": "Ru on Al's site", "neighbours": {"Ru": "3 at 2.49, 3 at 2.68, 1 at 2.70", "Al": "3 at 2.85"}, "Bader charge": -0.08, "Bader volume": 16.0, "moment": 1.08}], "the parts' distances from each other, from an antisite's lattice site": [2.58], "structure": {"elements, in order": "Al53Ru54", "positions": [[4.4856, -1.5022, 1.4998], [4.4838, 1.4933, 1.4935], [13.4212, -7.4606, 4.4721], [13.4212, -4.4771, 1.4884], [7.4469, -4.4633, 1.4998], [7.4618, -1.4872, 1.4875], [7.4568, -1.4923, 4.4742], [7.4597, 1.4904, 1.4904], [7.4522, 1.5014, 4.4757], [16.3998, -7.4595, 7.4505], [7.4523, 4.4755, 1.5014], [16.4209, -4.4783, 4.4708], [16.3996, -1.4984, 1.4895], [10.4425, -4.4653, 1.4936], [10.4374, -4.477, 4.4721], [10.4395, -1.4894, 1.4904], [10.4504, -1.4968, 4.4756], [10.4387, -1.4984, 7.4507], [10.44, 1.4908, 1.4909], [10.4483, 1.4992, 4.48], [10.4362, 1.4869, 7.4622], [10.4483, 4.48, 1.4992], [10.4296, 4.4739, 4.4739], [19.3981, -4.4635, 7.4469], [10.4361, 7.4623, 1.487], [19.3981, -1.5022, 4.4856], [13.409, -4.4892, 4.4599], [13.4199, -4.4783, 7.4718], [13.4246, -1.497, 1.5014], [13.4199, -1.4773, 4.4708], [13.4432, -1.512, 7.437], [13.429, 1.4992, 1.4993], [13.423, 1.4806, 4.4739], [13.4347, 1.4999, 7.4469], [13.4231, 4.4739, 1.4804], [13.4231, 4.4739, 4.474], [13.44, 4.4909, 7.4548], [13.44, 7.4548, 4.4909], [22.3722, -1.4925, 7.4568], [16.3861, -4.4549, 7.4369], [16.3862, -1.512, 4.4941], [16.4101, -1.4881, 7.461], [16.4112, 1.4868, 1.4873], [16.3961, 1.4998, 4.4855], [16.411, 1.4875, 7.4619], [16.4039, 4.491, 4.491], [16.4059, 4.4741, 7.4568], [16.4093, 7.4605, 7.4604], [19.3858, -1.4872, 7.4619], [19.3916, 1.4934, 4.4836], [19.3886, 1.4904, 7.4597], [19.3996, 4.4756, 7.4522], [22.3737, 1.5015, 7.4521], [1.3604, 1.361, 1.3604], [2.9711, -2.9503, -0.0002], [2.9733, 0.0155, 0.0155], [2.9903, -0.0124, 2.9902], [2.9901, 2.99, -0.0123], [5.999, -5.9781, -0.0001], [5.9671, -2.982, 0.0004], [5.9657, -2.9834, 2.9859], [5.9537, 0.0005, 0.0005], [5.9629, -0.0018, 2.983], [5.9788, 0.0012, 5.979], [5.9629, 2.9829, -0.0017], [5.9522, 2.983, 2.983], [5.9789, 5.9789, 0.0012], [8.9647, -5.9758, 0.0157], [8.9366, -5.9588, 2.9903], [8.9496, -2.9954, 0.0005], [8.9473, -2.9862, 2.9829], [8.9503, -2.9702, 5.979], [8.9514, 0.0022, 0.0022], [8.9515, 0.0024, 2.9864], [8.9497, 0.0006, 5.9663], [8.9516, 2.9864, 0.0025], [8.9479, 2.9831, 2.9831], [8.949, 2.9711, 5.9989], [8.9497, 5.9662, 0.0005], [8.9489, 5.9988, 2.9711], [11.8666, -6.0314, 2.9175], [11.932, -5.9661, 5.9521], [11.932, -2.9864, -0.0017], [11.932, -2.9969, 2.983], [11.9368, -2.9904, 5.9586], [11.9356, 0.0024, 0.0024], [11.9322, -0.0012, 2.9831], [11.9203, -0.0002, 5.9987], [11.9323, 2.9831, -0.0012], [11.9365, 2.9874, 2.9874], [11.9387, 2.9896, 5.9742], [11.9387, 5.9741, 2.9896], [11.9349, 5.9656, 5.9657], [14.9077, -5.9613, 5.9587], [14.9077, -2.9905, 2.9877], [14.9047, -2.9934, 5.9556], [14.915, 0.0006, 0.0006], [14.9477, -0.0003, 2.9711], [14.9163, 0.0005, 5.9671], [14.9233, 2.9896, 2.9896], [14.9149, 2.9858, 5.9657], [14.9168, 5.9677, 5.9677], [17.8987, -2.982, 5.9672], [17.9136, 0.0154, 2.9731], [17.8988, 0.0005, 5.9537], [17.8964, 2.9829, 5.9628], [20.8811, -0.0017, 5.9628]]}}}, {"form": 2, "energy, eV": {"r²SCAN": 0.85, "PBEsol": 0.88, "RPBE": 0.74}, "in r²SCAN": {"parts": ["Al vacancy"]}}, {"form": 3, "energy, eV": {"r²SCAN": 1.77, "PBEsol": 1.87, "RPBE": 1.77}, "in r²SCAN": {"parts": ["Ru vacancy", "Al on Ru's site", {"part": "Ru on Al's site", "moment": 1.07}, {"part": "Ru on Al's site", "moment": 1.07}], "the parts' distances from each other, from an antisite's lattice site": [2.98, 2.58, 2.58, 2.58, 2.58, 4.22]}}], "hops, with energies likewise": [{"hop": 1, "from form": 1, "to form": 2, "moves": ["Ru goes 2.27 Å along about ⟨111⟩, from Al's site to Ru's site"], "saddle, eV": {"r²SCAN": 1.58, "PBEsol": 1.53, "RPBE": 1.35}}, {"hop": 2, "from form": 1, "to form": 3, "moves": ["Al goes 2.66 Å along about ⟨1-11⟩, from Al's site to Ru's site", "Ru goes 2.36 Å along about ⟨111⟩, from Ru's site to Al's site"], "saddle, eV": {"r²SCAN": 2.7, "PBEsol": 2.76, "RPBE": 2.54}, "r²SCAN Vineyard prefactor from form 1, THz": 59.0}], "directions": {"in any direction": {"the hops in one period of r²SCAN's route, each in some orientation and sense": [2, 2, 1, 1], "limiting hop": {"r²SCAN": 2, "PBEsol": 2, "RPBE": 2}, "migration barrier, eV": {"r²SCAN": 2.7, "PBEsol": 2.76, "RPBE": 2.54, "spread": "0.22 eV, or 8% of their mean size"}, "each method's limiting saddle over the plain Al vacancy, eV": {"r²SCAN": 1.85, "PBEsol": 1.88, "RPBE": 1.8}, "activation energy, with its formation, eV": {"r²SCAN": 5.21, "PBEsol": 5.31, "RPBE": 4.9, "spread": "0.41 eV, or 8% of their mean size"}, "r²SCAN migration volume": -0.1, "rates": {"r²SCAN unstable mode, i THz": 2.2, "r²SCAN Vineyard prefactor from form 1, in the fixed cell, THz": 59.0, "prefactor with thermal expansion, as used, THz": 56.0, "log10 of the passages over one such saddle each way, per second, over the number of defects in the lowest form": {"100 °C": {"r²SCAN": -22.7, "PBEsol": -23.5, "RPBE": -20.5, "spread": 3.0}, "300 °C": {"r²SCAN": -10.0, "PBEsol": -10.5, "RPBE": -8.6, "spread": 1.9}, "400 °C": {"r²SCAN": -6.4, "PBEsol": -6.9, "RPBE": -5.2, "spread": 1.7}}}, "log10 of the defect's own diffusion coefficient at 300 °C, in cm²/s": {"r²SCAN": -25.3, "PBEsol": -25.8, "RPBE": -23.9}, "limiting saddle, in r²SCAN": {"moving atoms": [{"element": "Al", "off the straight line": 0.02, "neighbours": {"Ru": "1 at 2.52, 1 at 2.59, 2 at 2.72, 1 at 2.82, 2 at 3.02", "Al": "1 at 2.64, 2 at 2.69, 1 at 2.73, 2 at 2.75"}, "Bader charge": 1.46, "Bader volume": 7.9}, {"element": "Ru", "off the straight line": 0.03, "neighbours": {"Al": "1 at 2.52, 2 at 2.57, 1 at 2.61, 2 at 3.08", "Ru": "2 at 2.55, 1 at 2.72"}, "Bader charge": -1.19, "Bader volume": 20.9, "moment": 0.26}], "structure": {"elements, in order": "Al53Ru54", "positions": [[4.4609, -1.4795, 1.49], [4.475, 1.4833, 1.4812], [13.4046, -7.4525, 4.4555], [13.4128, -4.4747, 1.4883], [7.4393, -4.458, 1.4881], [7.4511, -1.4929, 1.4814], [7.4602, -1.4741, 4.4837], [7.4583, 1.4921, 1.4789], [7.4753, 1.4967, 4.4513], [17.8186, -8.9985, 8.8694], [7.4565, 4.4816, 1.4788], [16.3921, -4.4851, 4.468], [16.3142, -1.5571, 1.5636], [10.417, -4.4738, 1.4678], [10.4375, -4.4747, 4.4637], [10.4317, -1.5013, 1.4825], [10.4018, -1.4666, 4.4942], [10.5128, -1.5571, 7.3651], [10.4238, 1.488, 1.4747], [10.4254, 1.4762, 4.4826], [10.5853, 1.4933, 7.3805], [10.4263, 4.4944, 1.4772], [10.4408, 4.4814, 4.4557], [19.3863, -4.458, 7.4391], [10.4877, 7.4073, 1.5385], [19.3883, -1.4794, 4.4608], [13.4408, -4.532, 4.4917], [13.4171, -4.4851, 7.443], [13.4434, -1.4667, 1.4527], [13.4043, -1.4893, 4.4551], [13.4238, -1.5026, 7.4442], [13.4317, 1.4762, 1.4762], [13.4137, 1.4964, 4.4645], [13.4337, 1.4804, 7.4352], [13.4048, 4.4815, 1.4918], [13.4054, 4.4665, 4.4563], [13.4374, 4.4989, 7.4329], [13.4201, 7.5092, 4.471], [22.382, -1.4741, 7.4602], [16.3523, -4.3775, 7.4031], [16.3934, -1.5025, 4.4746], [16.3955, -1.4916, 7.4464], [16.3297, 1.4933, 1.6361], [16.3843, 1.4804, 4.4846], [16.403, 1.4932, 7.4538], [16.382, 4.4989, 4.4882], [16.4002, 4.4798, 7.451], [16.3097, 7.342, 7.3606], [19.3796, -1.4928, 7.4511], [19.3794, 1.4833, 4.475], [19.3771, 1.4921, 7.4583], [19.377, 4.4817, 7.4564], [22.3495, 1.4967, 7.4753], [1.3122, 1.6327, 1.3122], [2.9821, -2.9717, -0.0115], [2.9356, -0.0018, 0.0015], [2.931, 0.0528, 2.931], [2.9832, 2.989, -0.02], [5.9887, -5.9571, -0.0051], [5.9501, -2.9945, 0.0035], [5.9506, -2.9625, 2.9812], [5.9492, -0.004, -0.0069], [5.9585, 0.0015, 2.9805], [5.9827, 0.0644, 5.9827], [5.9432, 2.9844, -0.0043], [5.9539, 2.9781, 2.9772], [5.9528, 5.9722, -0.0044], [8.4114, -6.5634, -0.5376], [8.9291, -5.9601, 2.9832], [8.9332, -3.0147, -0.016], [8.9398, -3.0014, 2.9699], [8.9448, -2.9768, 5.9528], [8.9432, -0.0114, -0.0059], [8.9412, -0.007, 2.9888], [8.8688, 0.0824, 6.1547], [8.9404, 2.9957, -0.0087], [8.9503, 2.988, 2.9821], [8.944, 2.9919, 5.9886], [8.9401, 6.0783, -0.0091], [8.9376, 5.9774, 2.9821], [11.888, -5.9951, 2.9389], [11.9264, -5.9709, 5.9538], [11.919, -3.0014, -0.0094], [11.9258, -2.9891, 2.9766], [11.9456, -3.0119, 5.9263], [11.9379, -0.0069, -0.0079], [11.9176, -0.0046, 2.9685], [11.9403, -0.015, 5.947], [11.9312, 2.9881, 0.0012], [11.9178, 2.9763, 2.9686], [11.9316, 3.0098, 5.9546], [11.9432, 5.9699, 2.9941], [11.9303, 5.9866, 5.9506], [14.9643, -6.0464, 6.0151], [14.8754, -3.0119, 2.9964], [14.8872, -2.9796, 5.938], [15.1038, 0.0824, -0.0804], [14.8961, -0.015, 2.9911], [14.9071, -0.0078, 5.9579], [14.9038, 3.0098, 2.9824], [14.9069, 2.9856, 5.9577], [14.8697, 5.9635, 5.9206], [17.9018, -2.9944, 5.95], [17.8998, -0.0018, 2.9355], [17.8913, -0.0039, 5.9492], [17.8939, 2.9845, 5.9432], [20.8787, 0.0016, 5.9585]]}}}}, "for reference, copper's vacancy, calculated alike": {"migration barrier, eV": {"r²SCAN": 0.81, "PBEsol": 0.82, "RPBE": 0.69}, "activation energy, with its formation, eV": {"r²SCAN": 1.96, "PBEsol": 2.07, "RPBE": 1.68}}, "doubts": ["Some of these results are doubtful; see the notes after them."], "notes_on_the_results": {"doubts": ["The search found other magnetic states, lower by up to 0.22 eV in r²SCAN. Their energies are used, but their structures weren't relaxed again. r²SCAN tends to overstate metals' magnetism.", "Among the single defects, which set the chemical potentials: The search found other magnetic states, lower by up to 0.48 eV in r²SCAN, 0.15 eV in PBEsol and 0.24 eV in RPBE. Their energies are used, but their structures weren't relaxed again. r²SCAN tends to overstate metals' magnetism."]}, "run_times": ["r²SCAN relaxation of the crystal, and its stresses in each functional, in our DFT code (2 atoms): 25 s on 16 vCPUs (AMD EPYC).", "r²SCAN relaxation in our DFT code (108 atoms): 8 s on 16 vCPUs (AMD EPYC).", "r²SCAN single point, with a search for lower electronic states, in our DFT code, 6 runs (107 to 108 atoms): 26 to 47 s each on one H200.", "PBEsol single point, with a search for lower electronic states, in our DFT code, 6 runs (107 to 108 atoms): 12 to 21 s each on one H200.", "RPBE single point, with a search for lower electronic states, in our DFT code, 6 runs (107 to 108 atoms): 16 to 25 s each on one H200.", "r²SCAN vibrations in our DFT code, 4 runs (107 to 108 atoms): 10 to 277 s each on one H200.", "search for forms and paths on a learned potential (107 atoms): 274 s on 16 vCPUs (Intel Xeon).", "r²SCAN single points on proposed structures in our DFT code, 3 runs (107 atoms): 74 to 123 s each on 16 vCPUs (AMD EPYC).", "r²SCAN relaxation in our DFT code, 3 runs (107 atoms): 11 to 18 s each on one H200.", "r²SCAN climbing-image elastic band in our DFT code, 2 runs (107 atoms): 19 to 26 s each on one H200."]}